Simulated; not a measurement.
{"property": "nucleation of a metal on a surface: a small cluster, flat against heaped", "metal": "Zn", "atoms": 2, "substrate": "bare ZrN(100)", "series": ["Zn clusters on bare ZrN(100), by the number of atoms", "Clusters of 2 atoms on bare ZrN(100), by the metal", "Clusters of 2 Zn atoms, by the substrate"], "slab": "The slab was cut from the bulk crystal, with 4 atomic layers. The lowest 2 are held at the bulk's places. Its cell has 104 atoms. ", "method": "Plane-wave PAW DFT, with a dipole correction, a 3×3 k-mesh and 0.15 eV of Gaussian smearing, from which the energies are extrapolated to none. r²SCAN+rVV10 (cutoff 510 eV) chose the structures. RPBE (510 eV) and PBEsol (510 eV) relaxed those again wherever they give a value, with no wider search. All are on r²SCAN+rVV10's lattice. In the DFT code each final energy had a search for lower electronic states with collinear spins, which doesn't try every magnetic order. There is no spin–orbit, zero-point or thermal term, and no vibrations were calculated. The free atom is in each method's lowest state, which needn't be the real atom's.", "search": "The learned potentials PET-MAD-S v1.6.0 and PET-OMat-S v1.0.0 (with D3) and a third one relaxed 350 random, grown and altered starts, and any that split or came within 4.3 Å of its periodic image was dropped. r²SCAN+rVV10 at 450 eV on a 2×2 k-mesh shifted off Γ began to relax 13 of their low structures, and went on with 7, of which 2 had the full settings. A potential also chose some of the relaxations' steps, but every structure here ends on DFT's own forces (at most 0.06 eV/Å, or 0.08 in the other relaxed methods).", "definitions": "A cluster is heaped if an atom sits on top of others, or stands over 1.2 Å above one and clearly further from the slab, so an upright one counts. Any other is called flat, and can be tilted, puckered or even three-dimensional. Either may be a saddle. One under which a bond of the slab has parted counts apart, as reacted. Reactions, alloying and defects weren't searched for. But for their difference, the energies are of the lower of flat and heaped, and a positive binding is a gain.", "known_errors": "This method missed our own marks against measurements. In r²SCAN+rVV10, dimers' binding on metals had a median error of 47% (0.09 eV; always guessing the measured median gives 34%), too strong in 6 of 14, with the right sign in 10 of 11 changes over 0.1 eV. Lone atoms' binding, nearly all on metals, had a median error of 26% (0.53 eV; always guessing the measured median gives 15%), too strong in 21 of 26, with the right sign in 48 of 62 changes over 0.1 eV. Whether the flat cluster of six is the lower gave the observed wetting in 50 of 59 pairs, and wrongly said 'wets' in 9 and 'does not wet' in 0, while guessing that metals alone are wetted gets 50. No nitride, silica or passivated face was among these. A search of twice the effort from another seed, on 25 random pairs of this sort, ended over 0.1 eV lower for 8 of 129 structures and as much higher for 1 (by at most 1.2 eV, or 11% of that one's binding against free atoms). It found 6 forms that the first hadn't, and missed 3. With a denser mesh (and a metal one layer thicker) or a wider sheet, the binding per atom of 12 clusters of four against free atoms moved by at most 0.09 eV (2%). Heaped less flat moved by at most 0.11 eV (10% of its mean size), but for one case whose new search missed the lowest heap, by 2.0 eV.", "doubts": ["Some of these results are doubtful; see the notes after them."], "energies_eV": {"heaped less flat, for the whole cluster (positive if flat is lower)": {"r²SCAN+rVV10": 1.37, "RPBE": 0.28, "PBEsol": 0.99}, "binding per atom, against lone adatoms": {"r²SCAN+rVV10": 0.14, "RPBE": 0.09, "PBEsol": 0.13}, "binding of the last atom, against a lone adatom": {"r²SCAN+rVV10": 0.28, "RPBE": 0.18, "PBEsol": 0.26}, "energy per atom over the bulk metal": {"r²SCAN+rVV10": 0.61, "RPBE": 0.52, "PBEsol": 0.75}, "binding per atom, against free atoms": {"r²SCAN+rVV10": 1.07, "RPBE": 0.22, "PBEsol": 0.83}}, "agreement_on_the_sign": {"heaped less flat, for the whole cluster (positive if flat is lower)": "all 3 methods agree", "binding per atom, against lone adatoms": "all 3 methods agree"}, "changes_of_form": ["Of the heaped structures that r²SCAN+rVV10 followed, 3 became flat. So the one that is given may be barely stable, or a saddle."], "structures_in_r²SCAN+rVV10": {"surface_cell_ang": [[11.67, 0.0], [0.0, 11.67]], "flat": {"shape": "a line", "raised_atoms": 0, "distances_between_neighbours_ang": [2.88], "each_atom's_nearest_in_the_slab_ang": ["N 2.19", "N 2.19"], "heights_over_the_clean_slab's_highest_atom_but_H_ang": [2.0, 2.0], "largest_move_of_a_slab_atom_but_H_ang": 0.18, "bader_charge_e": -0.73, "atoms'_Hirshfeld_moments_muB": [0.0, 0.0], "moment_of_the_cell_muB": 0.0, "work_function_eV": 3.55, "binding_within_the_cluster_lifted_off_and_frozen_eV": 0.08, "binding_of_that_frozen_cluster_to_the_slab_eV": 2.07, "distance_to_its_periodic_image_ang": 9.4, "atoms_from_its_middle_ang": ["Zn -1.20 0.80 0.00", "Zn 1.20 -0.80 0.00"], "nearest_slab_atoms_ang": ["N -1.33 0.89 -2.18", "N 1.33 -0.89 -2.18", "Zr -0.92 -1.38 -2.07", "Zr 0.92 1.38 -2.07", "Zr 3.59 -0.44 -2.04", "Zr -3.59 0.44 -2.04", "Zr 1.79 -3.14 -2.04", "Zr -1.79 3.14 -2.04"]}, "heaped": {"shape": "a line", "raised_atoms": 1, "distances_between_neighbours_ang": [2.66], "each_atom's_nearest_in_the_slab_ang": ["Zr 5.53", "Zr 2.87"], "heights_over_the_clean_slab's_highest_atom_but_H_ang": [5.45, 2.79], "largest_move_of_a_slab_atom_but_H_ang": 0.07, "bader_charge_e": -0.19, "atoms'_Hirshfeld_moments_muB": [0.0, 0.0], "moment_of_the_cell_muB": 0.0, "work_function_eV": 2.56, "binding_within_the_cluster_lifted_off_and_frozen_eV": 0.04, "binding_of_that_frozen_cluster_to_the_slab_eV": 0.73, "distance_to_its_periodic_image_ang": 11.7, "atoms_from_its_middle_ang": ["Zn -0.06 0.00 1.33", "Zn 0.06 0.00 -1.33"], "nearest_slab_atoms_ang": ["Zr 0.15 0.00 -4.20"]}}, "lone_adatom": {"binding_against_the_free_atom_eV": {"r²SCAN+rVV10": 0.93, "RPBE": 0.13, "PBEsol": 0.7}, "in_r²SCAN+rVV10": {"each_atom's_nearest_in_the_slab_ang": ["N 2.14"], "heights_over_the_clean_slab's_highest_atom_but_H_ang": [1.99], "largest_move_of_a_slab_atom_but_H_ang": 0.15, "bader_charge_e": -0.41, "atoms'_Hirshfeld_moments_muB": [0.0], "moment_of_the_cell_muB": 0.0, "work_function_eV": 3.02}}, "free_atom's_unpaired_electrons": {"r²SCAN+rVV10": 0.0, "RPBE": 0.0, "PBEsol": 0.0}, "bulk_metal_cohesive_energy_eV": {"r²SCAN+rVV10": 1.69, "RPBE": 0.74, "PBEsol": 1.58}, "clean_slab_in_r²SCAN+rVV10": {"work_function_eV": 2.29}, "notes_on_the_results": {"doubts": ["The program questioned the state or energy of the heaped cluster in r²SCAN+rVV10 (density_in_vacuum), the heaped cluster in RPBE (density_in_vacuum) and the heaped cluster in PBEsol (density_in_vacuum)."]}, "run_times": ["relaxations with a learned potential, and not DFT, 3 runs (105 to 106 atoms): 4 to 14 s each on one shared H100.", "search for a cluster's structures on the learned potential PET-MAD-S v1.6.0, 2 runs (105 to 106 atoms): 75 to 332 s each on 8 vCPUs (AMD EPYC, Intel Xeon).", "search for a cluster's structures on the learned potential PET-OMat-S v1.0.0, 2 runs (105 to 106 atoms): 112 to 235 s each on 8 vCPUs (AMD EPYC, Intel Xeon).", "r²SCAN+rVV10 points of a first look at a cluster, in the DFT code, 3 runs (105 to 106 atoms): 11 s each on one H100.", "r²SCAN+rVV10 points of a first look at a cluster (first steps chosen on PET-MAD-S v1.6.0, corrected to them), in the DFT code, 11 runs (105 to 106 atoms): 19 to 37 s each on one H100.", "r²SCAN+rVV10 points of a first look at a cluster (first steps chosen on PET-OMat-S v1.0.0, corrected to them), in the DFT code, 6 runs (105 to 106 atoms): 18 to 22 s each on one H100.", "r²SCAN+rVV10 points that relax a cluster (first steps chosen on PET-MAD-S v1.6.0, corrected to them), in the DFT code, 5 runs (105 to 106 atoms): 20 to 44 s each on one H100.", "r²SCAN+rVV10 points that relax a cluster (first steps chosen on PET-OMat-S v1.0.0, corrected to them), in the DFT code (106 atoms): 30 s on one H100.", "r²SCAN+rVV10 points that relax a cluster, in the DFT code (106 atoms): 65 s on one H100.", "r²SCAN+rVV10 points that relax a cluster, with the search for lower states (first steps chosen on PET-MAD-S v1.6.0, corrected to them), in the DFT code, 3 runs (105 to 106 atoms): 51 to 73 s each on one H100.", "RPBE points that relax a cluster, with the search for lower states (first steps chosen on PET-MAD-S v1.6.0, corrected to them), in the DFT code, 3 runs (105 to 106 atoms): 48 to 82 s each on one H100.", "PBEsol points that relax a cluster, with the search for lower states (first steps chosen on PET-MAD-S v1.6.0, corrected to them), in the DFT code, 3 runs (105 to 106 atoms): 36 to 40 s each on one H100.", "r²SCAN+rVV10 single points of a cluster lifted off its slab, with the search for lower states, in the DFT code, 2 runs (2 atoms): 9 to 11 s each on one H100.", "r²SCAN+rVV10 relaxation of a clean slab (104 atoms): 687 s on 16 vCPUs (AMD EPYC).", "test of whether clusters break a slab's bonds, on the learned potential PET-MAD-S v1.6.0 (108 atoms): 155 s on 4 vCPUs (AMD EPYC).", "test of whether clusters break a slab's bonds, on the learned potential PET-OMat-S v1.0.0 (108 atoms): 104 s on 4 vCPUs (AMD EPYC).", "drawing of a cluster's random starts, 14 runs (105 to 110 atoms): 3 to 6 s each on 4 vCPUs (AMD EPYC, Intel Xeon).", "r²SCAN+rVV10 points that relax a cluster, with the search for lower states, in the DFT code (105 atoms): 50 s on one H100.", "RPBE relaxation of a clean slab, 2 runs (104 atoms): 42 to 784 s each on 16 vCPUs (AMD EPYC).", "PBEsol relaxation of a clean slab, 2 runs (104 atoms): 45 to 915 s each on 16 vCPUs (AMD EPYC).", "r²SCAN+rVV10 single point of a clean slab, with the search for lower states, in the DFT code (104 atoms): 641 s on 16 vCPUs (AMD EPYC).", "r²SCAN+rVV10 states of a free atom in the DFT code (1 atoms): 29 s on 8 vCPUs (AMD EPYC).", "r²SCAN+rVV10 relaxation of a bulk metal in the DFT code (2 atoms): 12 s on 8 vCPUs (AMD EPYC).", "RPBE single point of a clean slab, with the search for lower states, in the DFT code (104 atoms): 380 s on 16 vCPUs (AMD EPYC).", "RPBE states of a free atom in the DFT code (1 atoms): 15 s on 8 vCPUs (AMD EPYC).", "RPBE relaxation of a bulk metal in the DFT code (2 atoms): 10 s on 8 vCPUs (AMD EPYC).", "PBEsol single point of a clean slab, with the search for lower states, in the DFT code (104 atoms): 379 s on 16 vCPUs (AMD EPYC).", "PBEsol states of a free atom in the DFT code (1 atoms): 13 s on 8 vCPUs (AMD EPYC).", "PBEsol relaxation of a bulk metal in the DFT code (2 atoms): 9 s on 8 vCPUs (AMD EPYC)."]}